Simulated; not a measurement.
{"material": "P-3m1 CaCd₂As₂(0001) on I4/mmm Rb₂CaH₄(001)", "family": "junctions of semiconductors and insulators", "design": {"substrate": "Rb2CaH4", "film": "CaCd2As2", "fit": 1}, "method": "One abrupt interface between two stoichiometric slabs in vacuum, at 0 K, with the film strained to the substrate. Indices are on the axes of each space group's standard setting. Each crystal was relaxed beforehand in r²SCAN+rVV10 in VASP. The learned potential PET-MAD ranked its faces and endings, and with D3 chose the arrangement, and but for magnetic metals and some other magnets set the film's thinning and inner displacements and each slab's far face, which DFT holds as they are. r²SCAN+rVV10 in our DFT code (PAW, 480 eV, dipole correction) relaxed up to 6 Å on each side of the interface, and the same atoms of each slab alone, for up to three pairs of endings. The values are those of the pair with the highest work of separation less the cost of its two cuts, which is the potential's less what the bare slabs gain in DFT. Band edges are those of the unstrained bulk crystals in HSE06, plus any spin–orbit shift from r²SCAN in VASP, lined up by the atoms' potentials in each slab's middle, and followed to the interface along any field there.", "check_against_measurements": {"summary": "The valence offsets were compared with published measurements on 103 pairs, whatever face was measured, and the conduction offsets on 40, many of them derived from measured gaps. They were 0.91 and 0.93 eV off (root mean square). Half of the valence offsets were within 0.38 eV, but 19 missed by over 1 eV, and the worst by 3.9 eV. Sorted afterwards, those with a face that is said to be made neutral by a partly filled plane, or with a warning of a field, did no better than predicting no change, and those with a gap of over 6 eV were about 1.2 eV off. The work and the dipole are unchecked. About a fifth of the library was added after this comparison: most of its magnets, ordered alloys and semimetals, every crystal of over 24 atoms, and those with Pr, Nd or a noble gas.", "properties": {"valence offset": {"bar": "missed, with a mean error in a change of 0.92 eV, against a bar of 0.35 and 1.76 for predicting no change", "least_change_taken_as_resolved": "0.95 eV"}, "conduction offset": {"bar": "missed, with a mean error in a change of 0.70 eV, against a bar of 0.35 and 1.42 for predicting no change", "least_change_taken_as_resolved": "0.95 eV"}}}, "known_limit": "Our DFT code often warns that a k-mesh, which is shifted off Γ, lacks the crystal's symmetry. For 107 bulk crystals with that warning, the HSE06 gaps were within 0.1 eV of VASP's. Its effect on the slabs is untested.", "warnings": ["Nothing tests how far the two crystals would react in time, or whether this interface could be grown. Other faces, endings or oxygen contents can give very different values."], "substrate": {"formula": "Rb2CaH4", "space_group": "I4/mmm", "lattice_lengths_A": [4.459, 4.459, 14.713], "face": "(001)", "cells_in_the_ending": 1, "outer_planes_before_relaxing": "RbH, CaH₂ at 2.3 Å", "on_the_relaxed_bare_face": "each element's outermost atom lies at a depth of 0.0 Å for H, 0.1 Å for Rb and 2.3 Å for Ca", "hse06_gap_eV": 4.43, "r2scan_rvv10_gap_without_spin_orbit_coupling_eV": 3.72, "spin_orbit_coupling_included": true, "bare_ionisation_energy_eV": 4.64, "bare_electron_affinity_eV": 0.21}, "film": {"formula": "CaCd2As2", "space_group": "P-3m1", "lattice_lengths_A": [4.398, 4.398, 7.155], "face": "(0001)", "cells_in_the_ending": 1, "outer_planes_before_relaxing": "Cd, As at 0.9 Å, Ca at 2.6 Å", "on_the_relaxed_bare_face": "each element's outermost atom lies at a depth of 0.0 Å for Cd, 0.6 Å for As and 2.4 Å for Ca", "note": "The lattice lengths are the unstrained crystal's, and the bare levels the strained film's.", "hse06_gap_eV": 0.91, "r2scan_rvv10_gap_without_spin_orbit_coupling_eV": 0.77, "spin_orbit_coupling_included": true, "bare_ionisation_energy_eV": 4.18, "bare_electron_affinity_eV": 3.27}, "fit": "6 cells of CaCd₂As₂(0001) on 5 of Rb₂CaH₄(001), with [11-20] along [010], in 99.4 Å² and 225 atoms; the film is strained by +1.4% and −2.4% in the plane and +0.5% along its normal", "values": {"valence_offset_eV": 3.24, "conduction_offset_eV": -0.28, "work_of_separation_J_per_m2": 0.49, "shortest_distance_across_A": 2.03, "interface_dipole_eV": 2.78, "alignment": "straddling (type I), with the lower conduction edge in CaCd₂As₂ and the higher valence edge in CaCd₂As₂"}, "standard_errors": {}, "definitions": {"valence_offset_eV": "The film's valence edge less the substrate's.", "conduction_offset_eV": "The film's conduction edge less the substrate's.", "work_of_separation_J_per_m2": "The energy to part the interface into two relaxed slabs, with the film still strained.", "shortest_distance_across_A": "The shortest distance between an atom of the substrate and one of the film.", "interface_dipole_eV": "How far joining raises the film's levels against the substrate's, from where a common vacuum level puts them."}, "search": ["the learned potential PET-MAD, with D3's dispersion, relaxed 32 placings, and has a work of separation of 0.56 J/m² for this one", "Rb₂CaH₄ ends, before relaxing and in one cell of its face, in RbH, CaH₂ at 2.3 Å", "CaCd₂As₂ ends, before relaxing and in one cell of its face, in Cd, As at 0.9 Å, Ca at 2.6 Å"], "other_endings": [], "bonding": "shortest distance across 2.03 Å (Cd–H, the film's atom first); contacts within 1.17 times their covalent radii and 0.7 Å of both atoms' shortest: Cd–H 1.0 per nm² at 2.03 Å, Cd–Rb 1.0 per nm² at 3.25 Å, As–Rb 6.0 per nm² at 3.37–3.89 Å", "structure": {"cell_A": [[4.459, 0.0, 0.0], [0.0, 22.295, 0.0], [0.0, 0.0, 61.44]], "symbols": "H Rb Ca H H Rb H H Rb Ca H H Rb H H Rb Ca H H Rb H H Rb Ca H H Rb H H Rb Ca H H Rb H H Rb Ca H H Rb H H Rb Ca H H Rb H H Rb Ca H H Rb H H Rb Ca H H Rb H H Rb Ca H H Rb H H Rb Ca H H Rb H H Rb Ca H H Rb H H Rb Ca H H Rb H H Rb Ca H H Rb H H Rb Ca H H Rb H Cd As Ca As Cd Cd As Ca As Cd Cd As Ca As Cd Cd As Ca As Cd Cd As Ca As Cd Cd As Ca As Cd Cd As Ca As Cd Cd As Ca As Cd Cd As Ca As Cd Cd As Ca As Cd Cd As Ca As Cd Cd As Ca As Cd Cd As Ca As Cd Cd As Ca As Cd Cd As Ca As Cd Cd As Ca As Cd Cd As Ca As Cd Cd As Ca As Cd Cd As Ca As Cd Cd As Ca As Cd Cd As Ca As Cd Cd As Ca As Cd Cd As Ca As Cd Cd As Ca As Cd", "substrate_atoms": 105, "positions_from_the_learned_potential_A": [[0.0, 22.29, 6.74], [2.23, 2.22, 6.84], [4.46, 4.46, 9.04], [2.23, 4.46, 9.05], [0.0, 2.23, 9.06], [2.23, 2.23, 11.21], [4.46, 4.46, 11.33], [2.23, 2.23, 14.09], [0.0, 0.0, 14.21], [2.23, 2.23, 16.39], [4.46, 2.23, 16.39], [2.23, 4.46, 16.39], [4.46, 4.46, 18.57], [2.23, 2.23, 18.69], [0.0, 0.0, 21.44], [2.23, 2.23, 21.57], [0.1, 22.23, 23.68], [2.32, 22.29, 23.7], [4.44, 2.17, 23.65], [1.82, 2.0, 25.83], [3.99, 3.8, 26.15], [0.0, 4.45, 6.74], [2.23, 6.68, 6.84], [4.46, 8.92, 9.04], [2.23, 8.92, 9.05], [0.0, 6.69, 9.06], [2.23, 6.69, 11.21], [4.46, 8.92, 11.33], [2.23, 6.69, 14.09], [0.0, 4.46, 14.21], [2.23, 6.69, 16.39], [4.46, 6.69, 16.39], [2.23, 8.92, 16.39], [4.46, 8.92, 18.57], [2.23, 6.69, 18.69], [0.0, 4.46, 21.44], [2.23, 6.69, 21.57], [4.39, 4.38, 23.77], [2.16, 4.47, 23.82], [0.02, 6.67, 24.0], [2.56, 6.59, 26.06], [4.16, 9.55, 26.12], [0.0, 8.91, 6.74], [2.23, 11.14, 6.84], [4.46, 13.38, 9.04], [2.23, 13.38, 9.05], [0.0, 11.15, 9.06], [2.23, 11.15, 11.21], [4.46, 13.38, 11.33], [2.23, 11.15, 14.09], [0.0, 8.92, 14.21], [2.23, 11.15, 16.39], [4.46, 11.15, 16.39], [2.23, 13.38, 16.39], [4.46, 13.38, 18.57], [2.23, 11.15, 18.69], [0.0, 8.92, 21.44], [2.23, 11.15, 21.57], [4.43, 8.96, 23.78], [2.19, 8.91, 23.81], [4.41, 11.21, 23.64], [2.08, 11.36, 25.6], [0.45, 13.59, 26.06], [0.0, 13.37, 6.74], [2.23, 15.6, 6.84], [4.46, 17.84, 9.04], [2.23, 17.84, 9.05], [0.0, 15.61, 9.06], [2.23, 15.61, 11.21], [4.46, 17.84, 11.33], [2.23, 15.61, 14.09], [0.0, 13.38, 14.21], [2.23, 15.61, 16.39], [4.46, 15.61, 16.39], [2.23, 17.84, 16.39], [4.46, 17.84, 18.57], [2.23, 15.61, 18.69], [0.0, 13.38, 21.44], [2.23, 15.61, 21.57], [0.01, 13.47, 23.7], [2.24, 13.47, 23.66], [4.42, 15.66, 23.65], [2.08, 15.84, 25.74], [4.12, 17.69, 26.05], [0.0, 17.83, 6.74], [2.23, 20.06, 6.84], [4.46, 0.0, 9.04], [2.23, 0.0, 9.05], [0.0, 20.07, 9.06], [2.23, 20.07, 11.21], [4.46, 22.3, 11.33], [2.23, 20.07, 14.09], [0.0, 17.84, 14.21], [2.23, 20.07, 16.39], [4.46, 20.07, 16.39], [2.23, 22.3, 16.39], [4.46, 22.3, 18.57], [2.23, 20.07, 18.69], [0.0, 17.84, 21.44], [2.23, 20.07, 21.57], [4.45, 17.86, 23.68], [2.22, 17.91, 23.7], [0.06, 20.05, 23.57], [2.75, 20.11, 25.81], [0.6, 21.79, 26.03], [1.27, 4.08, 54.7], [3.5, 2.87, 54.11], [3.5, 5.34, 52.3], [1.27, 4.1, 50.61], [3.5, 2.9, 49.69], [1.27, 4.09, 47.78], [3.5, 2.88, 46.84], [3.5, 5.35, 45.14], [1.27, 4.11, 43.44], [3.5, 2.9, 42.5], [1.27, 4.09, 40.59], [3.5, 2.88, 39.65], [3.5, 5.35, 37.95], [1.27, 4.11, 36.25], [3.5, 2.9, 35.31], [1.27, 4.09, 33.4], [3.49, 2.86, 32.52], [3.5, 5.28, 30.97], [1.52, 4.09, 29.14], [3.8, 3.23, 28.06], [3.5, 0.36, 54.7], [1.27, 21.45, 54.11], [1.27, 1.62, 52.3], [3.5, 0.39, 50.61], [1.27, 21.48, 49.69], [3.5, 0.38, 47.78], [1.27, 21.46, 46.84], [1.27, 1.64, 45.14], [3.5, 0.39, 43.44], [1.27, 21.48, 42.5], [3.5, 0.38, 40.59], [1.27, 21.46, 39.65], [1.27, 1.64, 37.95], [3.5, 0.39, 36.25], [1.27, 21.48, 35.31], [3.5, 0.38, 33.4], [1.27, 21.46, 32.46], [1.19, 1.61, 30.73], [3.28, 0.63, 28.83], [0.96, 21.63, 28.08], [1.27, 18.94, 54.7], [3.5, 17.74, 54.11], [3.5, 20.2, 52.3], [1.27, 18.97, 50.61], [3.5, 17.76, 49.69], [1.27, 18.95, 47.78], [3.5, 17.75, 46.84], [3.5, 20.22, 45.14], [1.27, 18.97, 43.44], [3.5, 17.76, 42.5], [1.27, 18.95, 40.59], [3.5, 17.75, 39.65], [3.5, 20.22, 37.95], [1.27, 18.97, 36.25], [3.5, 17.76, 35.31], [1.27, 18.95, 33.4], [3.49, 17.76, 32.46], [3.52, 20.25, 30.64], [1.45, 19.07, 28.87], [3.8, 17.7, 28.06], [3.5, 15.22, 54.7], [1.27, 14.02, 54.11], [1.27, 16.49, 52.3], [3.5, 15.25, 50.61], [1.27, 14.04, 49.69], [3.5, 15.24, 47.78], [1.27, 14.03, 46.84], [1.27, 16.5, 45.14], [3.5, 15.25, 43.44], [1.27, 14.04, 42.5], [3.5, 15.24, 40.59], [1.27, 14.03, 39.65], [1.27, 16.5, 37.95], [3.5, 15.25, 36.25], [1.27, 14.04, 35.31], [3.5, 15.24, 33.4], [1.27, 14.03, 32.47], [1.24, 16.51, 30.65], [3.28, 15.21, 28.91], [0.87, 13.79, 28.05], [1.27, 11.51, 54.7], [3.5, 10.31, 54.11], [3.5, 12.77, 52.3], [1.27, 11.53, 50.61], [3.5, 10.33, 49.69], [1.27, 11.52, 47.78], [3.5, 10.31, 46.84], [3.5, 12.78, 45.14], [1.27, 11.54, 43.44], [3.5, 10.33, 42.5], [1.27, 11.52, 40.59], [3.5, 10.31, 39.65], [3.5, 12.78, 37.95], [1.27, 11.54, 36.25], [3.5, 10.33, 35.31], [1.27, 11.52, 33.4], [3.5, 10.34, 32.53], [3.49, 12.81, 30.7], [1.56, 11.39, 28.94], [3.94, 10.08, 28.02], [3.5, 7.79, 54.7], [1.27, 6.59, 54.11], [1.27, 9.05, 52.3], [3.5, 7.82, 50.61], [1.27, 6.61, 49.69], [3.5, 7.81, 47.78], [1.27, 6.6, 46.84], [1.27, 9.07, 45.14], [3.5, 7.82, 43.44], [1.27, 6.61, 42.5], [3.5, 7.81, 40.59], [1.27, 6.6, 39.65], [1.27, 9.07, 37.95], [3.5, 7.82, 36.25], [1.27, 6.61, 35.31], [3.5, 7.81, 33.4], [1.27, 6.61, 32.51], [1.27, 9.21, 30.91], [3.41, 7.87, 29.3], [1.15, 6.6, 29.03]], "relaxed_positions_A": [[0.0, 22.29, 6.74], [2.23, 2.22, 6.84], [4.46, 4.46, 9.04], [2.23, 4.46, 9.05], [0.0, 2.23, 9.06], [2.23, 2.23, 11.21], [4.46, 4.46, 11.33], [2.23, 2.23, 14.09], [0.0, 0.0, 14.21], [2.23, 2.23, 16.39], [4.46, 2.23, 16.39], [2.23, 4.46, 16.39], [4.46, 4.46, 18.57], [2.23, 2.23, 18.69], [0.0, 0.0, 21.44], [2.23, 2.23, 21.57], [0.1, 22.23, 23.69], [2.33, 22.3, 23.68], [4.45, 2.17, 23.64], [1.8, 2.0, 25.87], [3.98, 3.8, 26.13], [0.0, 4.45, 6.74], [2.23, 6.68, 6.84], [4.46, 8.92, 9.04], [2.23, 8.92, 9.05], [0.0, 6.69, 9.06], [2.23, 6.69, 11.21], [4.46, 8.92, 11.33], [2.23, 6.69, 14.09], [0.0, 4.46, 14.21], [2.23, 6.69, 16.39], [4.46, 6.69, 16.39], [2.23, 8.92, 16.39], [4.46, 8.92, 18.57], [2.23, 6.69, 18.69], [0.0, 4.46, 21.44], [2.23, 6.69, 21.57], [4.37, 4.37, 23.78], [2.14, 4.47, 23.78], [-0.01, 6.67, 24.01], [2.45, 6.59, 26.08], [4.16, 9.58, 26.11], [0.0, 8.91, 6.74], [2.23, 11.14, 6.84], [4.46, 13.38, 9.04], [2.23, 13.38, 9.05], [0.0, 11.15, 9.06], [2.23, 11.15, 11.21], [4.46, 13.38, 11.33], [2.23, 11.15, 14.09], [0.0, 8.92, 14.21], [2.23, 11.15, 16.39], [4.46, 11.15, 16.39], [2.23, 13.38, 16.39], [4.46, 13.38, 18.57], [2.23, 11.15, 18.69], [0.0, 8.92, 21.44], [2.23, 11.15, 21.57], [4.41, 8.97, 23.79], [2.18, 8.9, 23.77], [4.42, 11.21, 23.62], [2.08, 11.38, 25.61], [0.46, 13.6, 26.05], [0.0, 13.37, 6.74], [2.23, 15.6, 6.84], [4.46, 17.84, 9.04], [2.23, 17.84, 9.05], [0.0, 15.61, 9.06], [2.23, 15.61, 11.21], [4.46, 17.84, 11.33], [2.23, 15.61, 14.09], [0.0, 13.38, 14.21], [2.23, 15.61, 16.39], [4.46, 15.61, 16.39], [2.23, 17.84, 16.39], [4.46, 17.84, 18.57], [2.23, 15.61, 18.69], [0.0, 13.38, 21.44], [2.23, 15.61, 21.57], [0.02, 13.47, 23.7], [2.25, 13.47, 23.63], [4.43, 15.66, 23.62], [2.08, 15.86, 25.74], [4.12, 17.68, 26.04], [0.0, 17.83, 6.74], [2.23, 20.06, 6.84], [4.46, 0.0, 9.04], [2.23, 0.0, 9.05], [0.0, 20.07, 9.06], [2.23, 20.07, 11.21], [4.46, 22.3, 11.33], [2.23, 20.07, 14.09], [0.0, 17.84, 14.21], [2.23, 20.07, 16.39], [4.46, 20.07, 16.39], [2.23, 22.3, 16.39], [4.46, 22.3, 18.57], [2.23, 20.07, 18.69], [0.0, 17.84, 21.44], [2.23, 20.07, 21.57], [4.45, 17.86, 23.68], [2.22, 17.91, 23.67], [0.04, 20.05, 23.54], [2.76, 20.11, 25.82], [0.62, 21.78, 26.01], [1.28, 4.07, 54.74], [3.51, 2.87, 54.16], [3.52, 5.34, 52.34], [1.28, 4.1, 50.65], [3.51, 2.89, 49.73], [1.28, 4.09, 47.82], [3.51, 2.88, 46.88], [3.51, 5.35, 45.18], [1.28, 4.1, 43.49], [3.51, 2.89, 42.54], [1.28, 4.09, 40.63], [3.51, 2.88, 39.69], [3.51, 5.35, 37.99], [1.28, 4.1, 36.3], [3.51, 2.89, 35.35], [1.28, 4.09, 33.44], [3.51, 2.86, 32.55], [3.52, 5.27, 30.99], [1.52, 4.08, 29.16], [3.79, 3.22, 28.09], [3.51, 0.36, 54.74], [1.28, 21.45, 54.16], [1.29, 1.62, 52.34], [3.51, 0.38, 50.65], [1.28, 21.47, 49.73], [3.51, 0.37, 47.82], [1.29, 21.46, 46.88], [1.28, 1.63, 45.18], [3.51, 0.39, 43.49], [1.28, 21.47, 42.54], [3.51, 0.37, 40.63], [1.29, 21.46, 39.69], [1.28, 1.63, 37.99], [3.51, 0.39, 36.3], [1.28, 21.47, 35.35], [3.51, 0.37, 33.44], [1.28, 21.46, 32.49], [1.22, 1.61, 30.77], [3.29, 0.61, 28.84], [0.97, 21.6, 28.1], [1.28, 18.94, 54.74], [3.51, 17.73, 54.16], [3.52, 20.2, 52.34], [1.28, 18.96, 50.65], [3.51, 17.76, 49.73], [1.28, 18.95, 47.82], [3.51, 17.74, 46.88], [3.51, 20.21, 45.18], [1.28, 18.97, 43.49], [3.51, 17.76, 42.54], [1.28, 18.95, 40.63], [3.51, 17.74, 39.69], [3.51, 20.21, 37.99], [1.28, 18.97, 36.3], [3.51, 17.76, 35.35], [1.28, 18.95, 33.44], [3.51, 17.75, 32.48], [3.53, 20.24, 30.68], [1.45, 19.05, 28.88], [3.78, 17.7, 28.08], [3.51, 15.22, 54.74], [1.28, 14.02, 54.16], [1.29, 16.48, 52.34], [3.51, 15.25, 50.65], [1.28, 14.04, 49.73], [3.51, 15.24, 47.82], [1.29, 14.03, 46.88], [1.28, 16.5, 45.18], [3.51, 15.25, 43.49], [1.28, 14.04, 42.54], [3.51, 15.24, 40.63], [1.29, 14.03, 39.69], [1.28, 16.5, 37.99], [3.51, 15.25, 36.3], [1.28, 14.04, 35.35], [3.51, 15.24, 33.44], [1.28, 14.03, 32.49], [1.25, 16.51, 30.7], [3.29, 15.2, 28.91], [0.91, 13.82, 28.08], [1.28, 11.51, 54.74], [3.51, 10.3, 54.16], [3.52, 12.77, 52.34], [1.28, 11.53, 50.65], [3.51, 10.33, 49.73], [1.28, 11.52, 47.82], [3.51, 10.31, 46.88], [3.51, 12.78, 45.18], [1.28, 11.54, 43.49], [3.51, 10.33, 42.54], [1.28, 11.52, 40.63], [3.51, 10.31, 39.69], [3.51, 12.78, 37.99], [1.28, 11.54, 36.3], [3.51, 10.33, 35.35], [1.28, 11.52, 33.44], [3.52, 10.33, 32.55], [3.51, 12.8, 30.75], [1.56, 11.41, 28.94], [3.9, 10.12, 28.06], [3.51, 7.79, 54.74], [1.28, 6.59, 54.16], [1.29, 9.05, 52.34], [3.51, 7.82, 50.65], [1.28, 6.61, 49.73], [3.51, 7.8, 47.82], [1.29, 6.6, 46.88], [1.28, 9.06, 45.18], [3.51, 7.82, 43.49], [1.28, 6.61, 42.54], [3.51, 7.8, 40.63], [1.29, 6.6, 39.69], [1.28, 9.06, 37.99], [3.51, 7.82, 36.3], [1.28, 6.61, 35.35], [3.51, 7.8, 33.44], [1.29, 6.61, 32.53], [1.29, 9.21, 30.92], [3.47, 7.86, 29.28], [1.2, 6.59, 29.09]], "largest_force_eV_per_A": 0.045}, "run_times": ["structure search with the learned potential PET-MAD and D3 (225 atoms): 347 s on 16 vCPUs (AMD EPYC).", "r²SCAN+rVV10 potentials and edges of a bulk crystal in our DFT code, 2 runs (5 to 7 atoms): 4 to 9 s each on 16 vCPUs (AMD EPYC).", "HSE06 band edges of a bulk crystal in our DFT code, 2 runs (5 to 7 atoms): 9 s each on 16 vCPUs (AMD EPYC, Intel Xeon).", "r²SCAN+rVV10 relaxation of a slab in our DFT code, 3 runs (105 to 225 atoms): 47 to 2,116 s each on 16 vCPUs (Intel Xeon).", "r²SCAN+rVV10 single point of a slab in our DFT code (225 atoms): 491 s on 60 vCPUs (Intel Xeon).", "r²SCAN+rVV10 single point of a slab in our DFT code, 2 runs (105 to 120 atoms): 84 to 396 s each on 16 vCPUs (Intel Xeon)."]}